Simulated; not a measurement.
{"material": "P4₂/nmc Zn₃P₂(100) on R-3 CaSnO₃(10-14)", "family": "junctions of semiconductors and insulators", "design": {"substrate": "CaSnO3 R-3", "film": "Zn3P2", "fit": 1}, "method": "One abrupt interface between two stoichiometric slabs in vacuum, at 0 K, with the film strained to the substrate. Indices are on the axes of each space group's standard setting. Each crystal was relaxed beforehand in r²SCAN+rVV10 in VASP. The learned potential PET-MAD ranked its faces and endings, and with D3 chose the arrangement, and but for magnetic metals and some other magnets set the film's thinning and inner displacements and each slab's far face, which DFT holds as they are. r²SCAN+rVV10 in our DFT code (PAW, 480 eV, dipole correction) relaxed up to 6 Å on each side of the interface, and the same atoms of each slab alone, for up to three pairs of endings. The values are those of the pair with the highest work of separation less the cost of its two cuts, which is the potential's less what the bare slabs gain in DFT. Band edges are those of the unstrained bulk crystals in HSE06, plus any spin–orbit shift from r²SCAN in VASP, lined up by the atoms' potentials in each slab's middle, and followed to the interface along any field there.", "check_against_measurements": {"summary": "The valence offsets were compared with published measurements on 103 pairs, whatever face was measured, and the conduction offsets on 40, many of them derived from measured gaps. They were 0.91 and 0.93 eV off (root mean square). Half of the valence offsets were within 0.38 eV, but 19 missed by over 1 eV, and the worst by 3.9 eV. Sorted afterwards, those with a face that is said to be made neutral by a partly filled plane, or with a warning of a field, did no better than predicting no change, and those with a gap of over 6 eV were about 1.2 eV off. The work and the dipole are unchecked. About a fifth of the library was added after this comparison: most of its magnets, ordered alloys and semimetals, every crystal of over 24 atoms, and those with Pr, Nd or a noble gas.", "properties": {"valence offset": {"bar": "missed, with a mean error in a change of 0.92 eV, against a bar of 0.35 and 1.76 for predicting no change", "least_change_taken_as_resolved": "0.95 eV"}, "conduction offset": {"bar": "missed, with a mean error in a change of 0.70 eV, against a bar of 0.35 and 1.42 for predicting no change", "least_change_taken_as_resolved": "0.95 eV"}}}, "known_limit": "Our DFT code often warns that a k-mesh, which is shifted off Γ, lacks the crystal's symmetry. For 107 bulk crystals with that warning, the HSE06 gaps were within 0.1 eV of VASP's. Its effect on the slabs is untested.", "warnings": ["Only those faces of Zn₃P₂ that have small cells were tried, so it may have one of lower energy.", "Nothing tests how far the two crystals would react in time, or whether this interface could be grown. Other faces, endings or oxygen contents can give very different values."], "substrate": {"formula": "CaSnO3", "space_group": "R-3", "lattice_lengths_A": [5.504, 5.504, 15.254], "face": "(10-14)", "cells_in_the_ending": 1, "outer_planes_before_relaxing": "O, SnO₂ at 0.8 Å, Ca at 1.1 Å, CaSn at 1.5 Å", "on_the_relaxed_bare_face": "each element's outermost atom lies at a depth of 0.0 Å for O, 1.0 Å for Sn and 1.1 Å for Ca", "hse06_gap_eV": 4.8, "r2scan_rvv10_gap_without_spin_orbit_coupling_eV": 3.74, "spin_orbit_coupling_included": true, "bare_ionisation_energy_eV": 7.89, "bare_electron_affinity_eV": 3.09}, "film": {"formula": "Zn3P2", "space_group": "P4_2/nmc", "lattice_lengths_A": [7.996, 7.996, 11.306], "face": "(100)", "cells_in_the_ending": 1, "outer_planes_before_relaxing": "Zn₄P₄, Zn₂ at 0.5 Å, Zn₆P₄ at 2.3 Å", "on_the_relaxed_bare_face": "each element's outermost atom lies at a depth of 0.0 Å for P and 0.2 Å for Zn", "note": "The lattice lengths are the unstrained crystal's, and the bare levels the strained film's.", "hse06_gap_eV": 1.17, "r2scan_rvv10_gap_without_spin_orbit_coupling_eV": 0.67, "spin_orbit_coupling_included": true, "bare_ionisation_energy_eV": 5.19, "bare_electron_affinity_eV": 4.02}, "fit": "1 cell of Zn₃P₂(100) on 2 of CaSnO₃(10-14), with [010] along [20-2-1], in 89.6 Å² and 260 atoms; the film is strained by +1.8% and −2.6% in the plane and +0.7% along its normal", "values": {"valence_offset_eV": 3.33, "conduction_offset_eV": -0.3, "work_of_separation_J_per_m2": 1.42, "shortest_distance_across_A": 1.88, "interface_dipole_eV": 0.63, "alignment": "straddling (type I), with the lower conduction edge in Zn₃P₂ and the higher valence edge in Zn₃P₂"}, "standard_errors": {}, "definitions": {"valence_offset_eV": "The film's valence edge less the substrate's.", "conduction_offset_eV": "The film's conduction edge less the substrate's.", "work_of_separation_J_per_m2": "The energy to part the interface into two relaxed slabs, with the film still strained.", "shortest_distance_across_A": "The shortest distance between an atom of the substrate and one of the film.", "interface_dipole_eV": "How far joining raises the film's levels against the substrate's, from where a common vacuum level puts them."}, "search": ["the learned potential PET-MAD, with D3's dispersion, relaxed 96 placings of 3 pairs of endings, and has a work of separation of 1.50 J/m² for this one", "CaSnO₃ ends, before relaxing and in one cell of its face, in O, SnO₂ at 0.8 Å, Ca at 1.1 Å, CaSn at 1.5 Å", "Zn₃P₂ ends, before relaxing and in one cell of its face, in Zn₄P₄, Zn₂ at 0.5 Å, Zn₆P₄ at 2.3 Å"], "other_endings": ["in the same DFT with Zn₃P₂ ending in Zn₆P₄, Zn₄P₄ at 1.9 Å, Zn₂ at 2.3 Å, which ranks 0.08 J/m² behind: valence offset +3.13 eV, conduction offset −0.50 eV, dipole +0.37 eV and work of separation 1.34 J/m², with a bare ionisation energy of 5.14 eV for Zn₃P₂ and Zn–O nearest across (its joined cell's furthest atom, of Zn, moved 0.64 Å)", "in the same DFT with Zn₃P₂ ending in Zn₃P₂, Zn₆P₄ at 2.0 Å (the cut goes through a plane of Zn₆P₄, and leaves it partly filled, with Zn₃P₂), which ranks 0.60 J/m² behind: valence offset +2.98 eV, conduction offset −0.65 eV, dipole +0.45 eV and work of separation 0.79 J/m², with a bare ionisation energy of 5.36 eV for Zn₃P₂ and Zn–O nearest across (its joined cell's furthest atom, of O, moved 0.62 Å)"], "bonding": "shortest distance across 1.88 Å (Zn–O, the film's atom first); contacts within 1.17 times their covalent radii and 0.7 Å of both atoms' shortest: Zn–O 5.6 per nm² at 1.88–2.15 Å, P–Sn 2.2 per nm² at 2.62–2.72 Å, P–Ca 2.2 per nm² at 2.92–2.93 Å, Zn–Ca 1.1 per nm² at 3.43 Å", "structure": {"cell_A": [[0.0, 8.139, 0.0], [-11.007, 0.0, 0.0], [0.0, 0.0, 57.6]], "symbols": "O O O Sn Ca Ca Sn O O O O O O Sn Ca Ca Sn O O O O O O Sn Ca Ca Sn O O O O O O Sn Ca Ca Sn O O O O O O Sn Ca Ca Sn O O O O O O Sn Ca Ca Sn O O O O O O Sn Ca Ca Sn O O O O O O Sn Ca Ca Sn O O O O O O Sn Ca Ca Sn O O O O O O Sn Ca Ca Sn O O O O O O Sn Ca Ca Sn O O O O O O Sn Ca Ca Sn O O O O O O Sn Ca Ca Sn O O O O O O Sn Ca Ca Sn O O O Zn Zn Zn Zn Zn Zn P P P P Zn Zn P P Zn Zn P P Zn Zn Zn Zn Zn Zn Zn Zn P P P P Zn Zn P P Zn Zn P P Zn Zn Zn Zn Zn Zn Zn Zn P P P P Zn Zn P P Zn Zn P P Zn Zn Zn Zn Zn Zn Zn Zn P P P P Zn Zn P P Zn Zn P P Zn Zn Zn Zn Zn Zn Zn Zn P P P P Zn Zn P P Zn Zn P P Zn Zn Zn Zn Zn Zn Zn Zn P P P P Zn Zn P P Zn Zn P P Zn Zn", "substrate_atoms": 140, "positions_from_the_learned_potential_A": [[-1.67, 0.21, 6.75], [-0.44, 5.6, 7.37], [-4.59, 1.28, 7.46], [-5.58, 7.57, 7.72], [-5.52, 3.33, 7.83], [-2.59, 5.33, 8.13], [-2.77, 0.9, 8.27], [-3.75, 7.17, 8.6], [-2.14, 2.91, 8.47], [-1.17, 8.09, 9.36], [-4.38, 4.16, 9.6], [-3.41, 1.3, 10.27], [-1.8, 5.09, 10.32], [-2.76, 3.21, 10.54], [-2.77, 7.13, 10.8], [-5.49, 0.78, 11.07], [-11.0, 4.69, 11.25], [-0.96, 2.82, 11.46], [-4.84, 6.6, 11.56], [-3.88, 3.71, 12.21], [-1.63, 7.91, 12.59], [-0.67, 5.01, 13.25], [-4.54, 0.67, 13.31], [-5.5, 6.93, 13.54], [-5.5, 2.7, 13.74], [-2.75, 4.5, 14.04], [-2.75, 0.27, 14.24], [-3.71, 6.53, 14.46], [-2.09, 2.19, 14.53], [-1.12, 7.43, 15.19], [-4.38, 3.49, 15.57], [-3.42, 0.59, 16.23], [-1.79, 4.39, 16.29], [-2.75, 2.51, 16.52], [-2.75, 6.43, 16.71], [-5.5, 0.08, 17.02], [-0.0, 3.99, 17.21], [-0.96, 2.11, 17.44], [-4.84, 5.91, 17.5], [-3.88, 3.01, 18.16], [-1.63, 7.21, 18.54], [-0.67, 4.31, 19.2], [-4.54, 8.11, 19.27], [-5.5, 6.23, 19.5], [-5.5, 2.01, 19.69], [-2.75, 3.8, 19.99], [-2.75, 7.71, 20.19], [-3.71, 5.83, 20.42], [-2.09, 1.5, 20.48], [-1.12, 6.73, 21.14], [-4.38, 2.8, 21.52], [-3.4, 8.03, 22.19], [-1.81, 3.69, 22.26], [-2.75, 1.81, 22.47], [-2.75, 5.74, 22.67], [-5.51, 7.57, 22.9], [-11.0, 3.29, 23.15], [-0.96, 1.42, 23.44], [-4.9, 5.26, 23.34], [-3.87, 2.32, 24.12], [-1.6, 6.59, 24.51], [-0.63, 3.59, 25.15], [-4.51, 7.5, 25.17], [-5.49, 5.6, 25.31], [-5.54, 1.3, 25.62], [-2.7, 3.14, 25.84], [-2.75, 7.03, 26.12], [-3.64, 5.15, 26.02], [-2.03, 0.77, 26.56], [-1.17, 5.69, 27.1], [-7.18, 0.21, 6.75], [-5.94, 5.6, 7.37], [-10.1, 1.28, 7.46], [-0.08, 7.57, 7.72], [-0.02, 3.33, 7.83], [-8.09, 5.33, 8.13], [-8.28, 0.9, 8.27], [-9.25, 7.17, 8.6], [-7.64, 2.91, 8.47], [-6.68, 8.09, 9.36], [-9.88, 4.16, 9.6], [-8.92, 1.3, 10.27], [-7.3, 5.09, 10.32], [-8.26, 3.21, 10.54], [-8.27, 7.13, 10.8], [-11.0, 0.78, 11.07], [-5.5, 4.69, 11.25], [-6.46, 2.82, 11.46], [-10.35, 6.6, 11.56], [-9.38, 3.71, 12.21], [-7.13, 7.91, 12.59], [-6.17, 5.01, 13.25], [-10.05, 0.67, 13.31], [-11.01, 6.93, 13.54], [-11.01, 2.7, 13.74], [-8.26, 4.5, 14.04], [-8.26, 0.27, 14.24], [-9.22, 6.53, 14.46], [-7.59, 2.19, 14.53], [-6.63, 7.43, 15.19], [-9.88, 3.49, 15.57], [-8.92, 0.59, 16.23], [-7.29, 4.39, 16.29], [-8.26, 2.51, 16.52], [-8.26, 6.43, 16.71], [-11.01, 0.08, 17.02], [-5.5, 3.99, 17.21], [-6.47, 2.11, 17.44], [-10.34, 5.91, 17.5], [-9.38, 3.01, 18.16], [-7.13, 7.21, 18.54], [-6.17, 4.31, 19.2], [-10.05, 8.11, 19.27], [-11.01, 6.23, 19.5], [-11.01, 2.01, 19.69], [-8.26, 3.8, 19.99], [-8.26, 7.71, 20.19], [-9.22, 5.83, 20.42], [-7.59, 1.5, 20.48], [-6.63, 6.73, 21.14], [-9.88, 2.8, 21.52], [-8.91, 8.04, 22.19], [-7.31, 3.7, 22.26], [-8.26, 1.82, 22.47], [-8.27, 5.75, 22.7], [-11.0, 7.56, 22.93], [-5.5, 3.3, 23.14], [-6.46, 1.44, 23.42], [-10.42, 5.24, 23.36], [-9.37, 2.33, 24.14], [-7.13, 6.63, 24.51], [-6.1, 3.62, 25.14], [-10.06, 7.46, 25.2], [-0.0, 5.55, 25.35], [-10.95, 1.31, 25.67], [-8.18, 3.21, 25.88], [-8.28, 7.0, 26.22], [-9.2, 5.13, 26.06], [-7.57, 0.85, 26.5], [-6.61, 5.89, 26.96], [-7.82, 6.82, 50.18], [-8.21, 3.9, 49.89], [-0.34, 2.96, 50.32], [-0.29, 7.05, 50.32], [-5.71, 2.75, 50.15], [-5.38, 8.04, 49.79], [-7.07, 0.95, 50.79], [-1.22, 0.93, 50.74], [-1.19, 5.01, 50.73], [-6.51, 4.98, 50.85], [-2.78, 1.01, 49.05], [-2.89, 4.95, 49.23], [-9.51, 7.05, 48.59], [-9.65, 3.01, 48.45], [-8.08, 1.08, 48.59], [-5.64, 5.22, 48.64], [-3.9, 7.01, 48.48], [-4.02, 2.98, 48.56], [-10.94, 0.9, 48.52], [-11.0, 5.07, 48.47], [-5.27, 7.38, 46.51], [-5.3, 2.77, 46.53], [-2.38, 3.07, 46.54], [-2.33, 7.13, 46.49], [-8.33, 3.36, 46.53], [-8.33, 6.81, 46.54], [-6.73, 5.06, 46.59], [-1.25, 5.09, 46.51], [-1.27, 1.04, 46.57], [-6.84, 0.98, 46.59], [-10.65, 5.08, 44.8], [-10.77, 1.02, 44.8], [-3.97, 7.06, 44.57], [-4.0, 3.07, 44.56], [-5.59, 5.07, 44.57], [-7.89, 1.01, 44.52], [-9.51, 7.15, 44.52], [-9.48, 3.01, 44.53], [-2.7, 5.06, 44.29], [-2.82, 1.0, 44.29], [-8.22, 6.85, 42.53], [-8.2, 3.3, 42.54], [-0.07, 2.97, 42.53], [-0.1, 7.1, 42.53], [-5.2, 2.81, 42.53], [-5.15, 7.39, 42.53], [-6.71, 1.01, 42.53], [-1.26, 0.97, 42.53], [-1.16, 5.03, 42.53], [-6.68, 5.08, 42.53], [-2.82, 1.01, 40.78], [-2.7, 5.06, 40.77], [-9.51, 7.15, 40.54], [-9.48, 3.01, 40.55], [-7.89, 1.01, 40.54], [-5.59, 5.07, 40.49], [-3.97, 7.07, 40.5], [-4.0, 3.07, 40.49], [-10.78, 1.02, 40.26], [-10.66, 5.08, 40.26], [-5.26, 7.37, 38.51], [-5.27, 2.78, 38.5], [-2.4, 3.12, 38.5], [-2.37, 7.13, 38.5], [-8.28, 3.27, 38.51], [-8.33, 6.83, 38.5], [-6.77, 5.07, 38.51], [-1.21, 5.12, 38.5], [-1.32, 1.06, 38.5], [-6.8, 1.0, 38.51], [-10.65, 5.08, 36.75], [-10.77, 1.02, 36.75], [-3.97, 7.06, 36.52], [-4.0, 3.07, 36.51], [-5.59, 5.07, 36.52], [-7.89, 1.01, 36.47], [-9.51, 7.15, 36.46], [-9.48, 3.01, 36.47], [-2.7, 5.06, 36.24], [-2.82, 1.0, 36.24], [-8.22, 6.85, 34.47], [-8.2, 3.3, 34.48], [-0.07, 2.97, 34.48], [-0.1, 7.1, 34.48], [-5.2, 2.81, 34.47], [-5.15, 7.39, 34.48], [-6.71, 1.01, 34.48], [-1.26, 0.97, 34.48], [-1.16, 5.03, 34.48], [-6.68, 5.08, 34.48], [-2.82, 1.03, 32.71], [-2.62, 5.0, 32.63], [-9.45, 7.15, 32.52], [-9.47, 2.97, 32.51], [-7.82, 1.11, 32.42], [-5.58, 5.14, 32.44], [-3.95, 7.03, 32.51], [-4.01, 3.08, 32.46], [-10.76, 0.98, 32.3], [-10.56, 5.08, 32.22], [-5.12, 7.63, 30.61], [-5.33, 2.94, 30.45], [-2.45, 2.99, 30.43], [-2.32, 6.93, 30.49], [-8.59, 3.42, 30.34], [-8.21, 6.93, 30.49], [-6.84, 4.99, 30.5], [-1.14, 4.93, 30.52], [-1.36, 0.9, 30.59], [-6.76, 1.05, 30.34], [-10.72, 5.2, 28.56], [-10.63, 0.97, 29.11], [-3.88, 7.07, 28.61], [-4.0, 3.05, 28.46], [-5.8, 5.7, 28.63], [-7.96, 1.24, 28.36], [-9.47, 7.19, 28.54], [-9.73, 2.94, 28.36], [-2.68, 5.0, 28.38], [-2.77, 1.07, 28.39]], "relaxed_positions_A": [[-1.67, 0.21, 6.75], [-0.44, 5.6, 7.37], [-4.59, 1.28, 7.46], [-5.58, 7.57, 7.72], [-5.52, 3.33, 7.83], [-2.59, 5.33, 8.13], [-2.77, 0.9, 8.27], [-3.75, 7.17, 8.6], [-2.14, 2.91, 8.47], [-1.17, 8.09, 9.36], [-4.38, 4.16, 9.6], [-3.41, 1.3, 10.27], [-1.8, 5.09, 10.32], [-2.76, 3.21, 10.54], [-2.77, 7.13, 10.8], [-5.49, 0.78, 11.07], [-11.0, 4.69, 11.25], [-0.96, 2.82, 11.46], [-4.84, 6.6, 11.56], [-3.88, 3.71, 12.21], [-1.63, 7.91, 12.59], [-0.67, 5.01, 13.25], [-4.54, 0.67, 13.31], [-5.5, 6.93, 13.54], [-5.5, 2.7, 13.74], [-2.75, 4.5, 14.04], [-2.75, 0.27, 14.24], [-3.71, 6.53, 14.46], [-2.09, 2.19, 14.53], [-1.12, 7.43, 15.19], [-4.38, 3.49, 15.57], [-3.42, 0.59, 16.23], [-1.79, 4.39, 16.29], [-2.75, 2.51, 16.52], [-2.75, 6.43, 16.71], [-5.5, 0.08, 17.02], [0.0, 3.99, 17.21], [-0.96, 2.11, 17.44], [-4.84, 5.91, 17.5], [-3.88, 3.01, 18.16], [-1.63, 7.21, 18.54], [-0.67, 4.31, 19.2], [-4.54, 8.11, 19.27], [-5.5, 6.23, 19.5], [-5.5, 2.01, 19.69], [-2.75, 3.8, 19.99], [-2.75, 7.71, 20.19], [-3.71, 5.83, 20.42], [-2.09, 1.5, 20.48], [-1.12, 6.73, 21.14], [-4.38, 2.8, 21.52], [-3.4, 8.04, 22.18], [-1.81, 3.69, 22.25], [-2.75, 1.82, 22.47], [-2.75, 5.74, 22.7], [-5.51, 7.58, 22.91], [-11.0, 3.3, 23.15], [-0.96, 1.43, 23.42], [-4.91, 5.26, 23.31], [-3.87, 2.32, 24.12], [-1.58, 6.62, 24.5], [-0.62, 3.61, 25.13], [-4.49, 7.5, 25.15], [-5.47, 5.6, 25.3], [-5.51, 1.3, 25.64], [-2.68, 3.14, 25.84], [-2.73, 7.02, 26.13], [-3.62, 5.15, 25.94], [-2.03, 0.79, 26.56], [-1.18, 5.71, 27.08], [-7.18, 0.21, 6.75], [-5.94, 5.6, 7.37], [-10.1, 1.28, 7.46], [-0.08, 7.57, 7.72], [-0.02, 3.33, 7.83], [-8.09, 5.33, 8.13], [-8.28, 0.9, 8.27], [-9.25, 7.17, 8.6], [-7.64, 2.91, 8.47], [-6.68, 8.09, 9.36], [-9.88, 4.16, 9.6], [-8.92, 1.3, 10.27], [-7.3, 5.09, 10.32], [-8.26, 3.21, 10.54], [-8.27, 7.13, 10.8], [-11.0, 0.78, 11.07], [-5.5, 4.69, 11.25], [-6.46, 2.82, 11.46], [-10.35, 6.6, 11.56], [-9.38, 3.71, 12.21], [-7.13, 7.91, 12.59], [-6.17, 5.01, 13.25], [-10.05, 0.67, 13.31], [-11.01, 6.93, 13.54], [-11.01, 2.7, 13.74], [-8.26, 4.5, 14.04], [-8.26, 0.27, 14.24], [-9.22, 6.53, 14.46], [-7.59, 2.19, 14.53], [-6.63, 7.43, 15.19], [-9.88, 3.49, 15.57], [-8.92, 0.59, 16.23], [-7.29, 4.39, 16.29], [-8.26, 2.51, 16.52], [-8.26, 6.43, 16.71], [-11.01, 0.08, 17.02], [-5.5, 3.99, 17.21], [-6.47, 2.11, 17.44], [-10.34, 5.91, 17.5], [-9.38, 3.01, 18.16], [-7.13, 7.21, 18.54], [-6.17, 4.31, 19.2], [-10.05, 8.11, 19.27], [-11.01, 6.23, 19.5], [-11.01, 2.01, 19.69], [-8.26, 3.8, 19.99], [-8.26, 7.71, 20.19], [-9.22, 5.83, 20.42], [-7.59, 1.5, 20.48], [-6.63, 6.73, 21.14], [-9.88, 2.8, 21.52], [-8.91, 8.05, 22.18], [-7.32, 3.7, 22.25], [-8.25, 1.82, 22.48], [-8.26, 5.75, 22.72], [-11.0, 7.57, 22.93], [-5.5, 3.3, 23.14], [-6.46, 1.44, 23.41], [-10.43, 5.25, 23.34], [-9.36, 2.34, 24.13], [-7.1, 6.66, 24.5], [-6.09, 3.63, 25.13], [-10.04, 7.47, 25.19], [0.01, 5.57, 25.35], [-10.95, 1.31, 25.67], [-8.16, 3.2, 25.89], [-8.26, 7.0, 26.21], [-9.15, 5.14, 25.98], [-7.56, 0.85, 26.51], [-6.61, 5.87, 26.95], [-7.84, 6.82, 50.2], [-8.23, 3.91, 49.91], [-0.36, 2.97, 50.34], [-0.31, 7.06, 50.35], [-5.73, 2.76, 50.18], [-5.4, 8.05, 49.82], [-7.09, 0.95, 50.82], [-1.24, 0.93, 50.77], [-1.21, 5.02, 50.75], [-6.52, 4.99, 50.88], [-2.8, 1.02, 49.08], [-2.91, 4.95, 49.25], [-9.53, 7.05, 48.62], [-9.67, 3.01, 48.48], [-8.09, 1.08, 48.61], [-5.66, 5.22, 48.67], [-3.91, 7.02, 48.51], [-4.03, 2.99, 48.59], [-10.96, 0.9, 48.55], [-11.02, 5.08, 48.5], [-5.29, 7.39, 46.53], [-5.32, 2.77, 46.56], [-2.4, 3.08, 46.56], [-2.35, 7.13, 46.52], [-8.34, 3.37, 46.55], [-8.35, 6.81, 46.56], [-6.74, 5.07, 46.62], [-1.27, 5.1, 46.53], [-1.29, 1.04, 46.6], [-6.86, 0.98, 46.62], [-10.67, 5.08, 44.83], [-10.79, 1.02, 44.83], [-3.99, 7.06, 44.6], [-4.02, 3.07, 44.59], [-5.6, 5.07, 44.6], [-7.91, 1.01, 44.55], [-9.52, 7.16, 44.54], [-9.5, 3.01, 44.55], [-2.72, 5.06, 44.32], [-2.84, 1.0, 44.32], [-8.23, 6.85, 42.55], [-8.22, 3.3, 42.56], [-0.09, 2.98, 42.56], [-0.12, 7.1, 42.56], [-5.21, 2.81, 42.55], [-5.17, 7.4, 42.56], [-6.73, 1.01, 42.56], [-1.28, 0.98, 42.56], [-1.17, 5.03, 42.56], [-6.7, 5.08, 42.56], [-2.84, 1.01, 40.8], [-2.72, 5.07, 40.8], [-9.53, 7.16, 40.57], [-9.5, 3.01, 40.57], [-7.91, 1.01, 40.57], [-5.6, 5.07, 40.52], [-3.99, 7.07, 40.52], [-4.01, 3.08, 40.52], [-10.79, 1.02, 40.28], [-10.67, 5.08, 40.28], [-5.27, 7.37, 38.53], [-5.29, 2.78, 38.53], [-2.41, 3.12, 38.53], [-2.39, 7.13, 38.53], [-8.3, 3.28, 38.53], [-8.35, 6.83, 38.53], [-6.79, 5.08, 38.53], [-1.23, 5.12, 38.53], [-1.33, 1.06, 38.53], [-6.81, 1.0, 38.53], [-10.67, 5.08, 36.77], [-10.79, 1.02, 36.78], [-3.99, 7.06, 36.54], [-4.02, 3.07, 36.54], [-5.6, 5.07, 36.55], [-7.91, 1.01, 36.49], [-9.52, 7.16, 36.49], [-9.5, 3.01, 36.5], [-2.72, 5.06, 36.26], [-2.84, 1.0, 36.26], [-8.23, 6.85, 34.5], [-8.22, 3.3, 34.51], [-0.09, 2.98, 34.51], [-0.12, 7.1, 34.51], [-5.21, 2.81, 34.5], [-5.17, 7.4, 34.51], [-6.73, 1.01, 34.5], [-1.28, 0.98, 34.51], [-1.17, 5.03, 34.5], [-6.7, 5.08, 34.51], [-2.84, 1.01, 32.74], [-2.67, 5.02, 32.69], [-9.48, 7.15, 32.52], [-9.48, 2.99, 32.52], [-7.83, 1.11, 32.45], [-5.61, 5.09, 32.47], [-3.98, 7.04, 32.5], [-4.01, 3.07, 32.48], [-10.77, 1.0, 32.31], [-10.59, 5.08, 32.25], [-5.23, 7.55, 30.61], [-5.3, 2.92, 30.47], [-2.46, 2.99, 30.44], [-2.33, 6.94, 30.51], [-8.6, 3.43, 30.32], [-8.25, 6.92, 30.49], [-6.84, 5.0, 30.5], [-1.16, 4.94, 30.52], [-1.35, 0.91, 30.57], [-6.77, 1.08, 30.36], [-10.74, 5.18, 28.59], [-10.64, 0.97, 29.07], [-3.88, 7.09, 28.59], [-4.03, 3.08, 28.44], [-5.76, 5.65, 28.62], [-7.97, 1.19, 28.39], [-9.48, 7.17, 28.52], [-9.74, 2.95, 28.33], [-2.68, 5.02, 28.44], [-2.79, 1.09, 28.4]], "largest_force_eV_per_A": 0.019}, "run_times": ["structure search with the learned potential PET-MAD and D3 (260 atoms): 1,451 s on 16 vCPUs (AMD EPYC).", "r²SCAN+rVV10 potentials and edges of a bulk crystal in our DFT code, 2 runs (10 to 40 atoms): 6 to 21 s each on 16 vCPUs (AMD EPYC).", "HSE06 band edges of a bulk crystal in our DFT code (10 atoms): 25 s on 16 vCPUs (Intel Xeon).", "HSE06 band edges of a bulk crystal in our DFT code (40 atoms): 12 s on 60 vCPUs (AMD EPYC).", "r²SCAN+rVV10 relaxation of a slab in our DFT code, 7 runs (120 to 260 atoms): 152 to 1,625 s each on 16 vCPUs (AMD EPYC, Intel Xeon).", "r²SCAN+rVV10 single point of a slab in our DFT code, 3 runs (260 atoms): 271 to 415 s each on 60 vCPUs (AMD EPYC, Intel Xeon).", "r²SCAN+rVV10 single point of a slab in our DFT code, 4 runs (120 to 140 atoms): 98 to 178 s each on 16 vCPUs (Intel Xeon)."]}